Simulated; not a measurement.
{"property": "how strain changes a point defect's energies", "host": "α-Al2O3", "formula": "Al2O3", "defect": "Y on a site of Al paired with an interstitial H", "symbol": "Y_Al–H_i", "method": "Plane-wave PAW DFT, in a supercell of 190 sites with one k-point away from Γ, Gaussian smearing of 0.01 eV and no symmetry, at 0 K and without vibrations, dispersion or spin–orbit coupling. Each charge starts from its own lowest site, structure and spin, which a search of many sites, rebonded shapes and random moves had found in r²SCAN and HSE06, without strain and with an older build. HSE06 relaxed the atoms to 0.005 eV/Å without strain, and to 0.01 at each strain of the series. DD-r²SCAN and r²SCAN each moved the atoms again, without strain. Each method has its own lattice and elastic constants, and its cutoff's middle is 510 eV in HSE06, 570 eV in DD-r²SCAN and 570 eV in r²SCAN. DD-r²SCAN is a dielectric-dependent global hybrid on r²SCAN, whose 32.2% of exact exchange is the inverse of r²SCAN's optical permittivity. G₀W₀ gives only the slope of the host's gap, on r²SCAN's orbitals and lattice and among 4×4×4 k-points. Each relaxed cell was searched for lower electronic states. A strained one starts from the unstrained structure and magnetic order, so another form may come lower under strain. Dipoles come from the stress less the perfect supercell's, averaged over the defect's own symmetry. Charged formation energies have Kumagai and Oba's correction, with r²SCAN's static permittivity and its slope in the strain. Their dipoles take the band edge's own slope, in place of the program's estimated offset.", "known_error": "Against measurements, and as a share of their mean size, HSE06 missed the volumes of 12 dopants in Si, Ge, GaAs and diamond by 20% on average, the pressure shifts of 16 levels in Si, Ge, GaAs and InP by 19%, and the traceless dipoles of 6 defects in Si and diamond by 26%, with every clear sign right. Most of those levels' shifts are largely the band's own. No other host was checked, and so no oxide or nitride.", "definitions": "Strain and stress are positive in tension. The conventional cell's a lies along x and its b in the plane of x and y, and tensors are listed as xx, yy, zz, yz, xz and xy. The elastic dipole is minus the formation energy's slope in the strain, with the atoms' chemical potentials fixed. The relaxation volume is that energy's slope in the pressure, where 1 Å³ is 6.24 meV/GPa. It's the crystal's change of volume at a fixed number of sites. An atom's listed neighbours are only its nearest, and may leave out bonds that are over about a tenth longer. A charged defect's values depend on where its electrons go, and have the Fermi level tied to the valence band's top unless they name the conduction band. Where a strain splits either edge, dipoles and slopes take its mean, while the series takes the highest valence state and the lowest conduction one. Under biaxial strain the crystal is a film on the named plane with a free face, and under uniaxial stress a bar along the named direction with free sides, both by linear elasticity. Slopes are for the printed orientation under each equivalent plane or direction. The series takes at each sign the one that lowers the energy most, as if the defect could turn. Each charge is oriented and turned by itself, so the difference of two charges' printed slopes needn't be a level's. The values hold only for the printed form and its copies under the host's symmetry. Any form on an unlike site or along an unlike bond wasn't strained, though it can lie close in energy and have slopes of the other sign.", "notes": [], "host_crystal": {"space_group": "R-3c", "a_b_c_Å": {"HSE06": [4.753, 4.753, 12.98], "DD-r²SCAN": [4.719, 4.719, 12.89], "r²SCAN": [4.759, 4.759, 12.996]}, "volume_per_atom_Å3": {"HSE06": 8.46, "DD-r²SCAN": 8.29, "r²SCAN": 8.5}, "bulk_modulus_GPa": {"HSE06": 258, "DD-r²SCAN": 277, "r²SCAN": 255}, "elastic_constants_in_HSE06_GPa": {"C11": 500, "C12": 166, "C13": 121, "C14": 21, "C24": -21, "C33": 503, "C44": 150, "C56": 21, "C66": 167}, "band_gap_eV": {"HSE06": 8.17, "DD-r²SCAN": 10.51, "r²SCAN": 7.15}, "gap_under_pressure_meV_per_GPa": {"HSE06": 51.3, "DD-r²SCAN": 50.2, "r²SCAN": 49.6, "G₀W₀": 56.8}, "dipole_to_add_per_unit_charge_for_the_conduction_band_in_HSE06_eV": [17.6, 17.6, 5.3, 0.0, 0.0, 0.0]}, "states": [{"charge": 1, "net_spin_μB": 0, "structure_in_HSE06": {"point_group_within_0.1_Å": "1", "in_words": "One Y has 3 O at 2.04 to 2.06 Å, 3 O at 2.25 to 2.39 Å and 1 Al at 2.91 Å, and lies 0.31 Å from a site of Al, which in the perfect crystal has 6 neighbours at a mean 1.91 Å. One H lies between the sites, with 1 O at 0.98 Å. The host's other largest moves are O by 0.34 Å, O by 0.33 Å and O by 0.30 Å.", "nearest_atoms_Å": ["Y 0.13 -0.93 1.25", "H -0.13 0.93 -1.25", "O -0.62 0.54 -0.48", "O 1.18 -2.59 1.81", "O -1.85 -1.02 1.79", "O 0.97 0.86 1.84", "O 1.59 -0.98 -0.47", "O -0.69 -2.21 -0.46", "Al 2.53 -2.36 0.43"]}, "Bader_charges_and_volumes_in_HSE06": "Y +2.22 e and 10.9 Å³; H +0.62 e and 1.2 Å³; the perfect host's Al +2.59 e and 3.1 Å³; the perfect host's O -1.72 e and 12.0 Å³", "elastic_dipole_eV": {"HSE06": [23.8, 27.5, 26.0, 2.8, 1.0, -0.5], "DD-r²SCAN": [25.6, 29.3, 26.7, 2.9, 1.1, -0.5], "r²SCAN": [24.1, 27.7, 25.6, 2.8, 1.0, -0.5]}, "relaxation_volume_Å3": {"HSE06": 16.0, "DD-r²SCAN": 15.7, "r²SCAN": 16.2}, "relaxation_volume_with_the_Fermi_level_at_the_conduction_band_Å3": {"HSE06": 24.2, "DD-r²SCAN": 23.8, "r²SCAN": 24.1}, "slopes_of_the_formation_energy": {"meV_per_%_of_biaxial_strain": {"(0 0 1)": {"HSE06": -387, "DD-r²SCAN": -420, "r²SCAN": -397}}, "meV_per_%_of_strain_under_uniaxial_stress": {"[1 0 0]": {"HSE06": -107, "DD-r²SCAN": -120, "r²SCAN": -112}, "[0 1 0]": {"HSE06": -158, "DD-r²SCAN": -170, "r²SCAN": -162}, "[1 1 0]": {"HSE06": -143, "DD-r²SCAN": -156, "r²SCAN": -147}}}}, {"charge": -1, "net_spin_μB": 0, "structure_in_HSE06": {"point_group_within_0.1_Å": "3", "in_words": "One Y has 1 H at 1.83 Å, 3 O at 2.10 Å, 3 O at 2.26 Å and 4 Al at 2.87 to 2.90 Å, and lies 0.22 Å from a site of Al, which in the perfect crystal has 6 neighbours at a mean 1.91 Å. One H lies between the sites, with 1 Al at 1.60 Å and 1 Y at 1.83 Å. The host's other largest moves are O by 0.34 Å, O by 0.34 Å and O by 0.34 Å.", "nearest_atoms_Å": ["Y 0.00 0.00 0.92", "H 0.00 0.00 -0.92", "Al 0.00 0.00 -2.51", "O 1.10 1.66 0.26", "O -1.99 0.12 0.26", "O 0.89 -1.78 0.26", "O 1.55 0.06 2.56", "O -0.72 -1.37 2.56", "O -0.82 1.31 2.56", "Al 0.00 0.00 3.78", "Al 0.02 -2.81 1.63", "Al -2.45 1.39 1.63", "Al 2.43 1.42 1.63"]}, "Bader_charges_and_volumes_in_HSE06": "Y +2.12 e and 10.3 Å³; H -0.69 e and 5.1 Å³", "elastic_dipole_eV": {"HSE06": [36.5, 36.5, 16.3, 0.0, 0.0, 0.0], "DD-r²SCAN": [38.9, 38.9, 17.8, 0.0, 0.0, 0.0], "r²SCAN": [36.6, 36.6, 16.2, 0.0, 0.0, 0.0]}, "relaxation_volume_Å3": {"HSE06": 18.2, "DD-r²SCAN": 18.2, "r²SCAN": 18.4}, "relaxation_volume_with_the_Fermi_level_at_the_conduction_band_Å3": {"HSE06": 10.0, "DD-r²SCAN": 10.1, "r²SCAN": 10.5}, "slopes_of_the_formation_energy": {"meV_per_%_of_biaxial_strain": {"(0 0 1)": {"HSE06": -652, "DD-r²SCAN": -693, "r²SCAN": -656}}, "meV_per_%_of_strain_under_uniaxial_stress": {"[1 0 0], [0 1 0], [1 1 0]": {"HSE06": -228, "DD-r²SCAN": -244, "r²SCAN": -232}}}}], "levels": [{"transition": "(+1/-1)", "above_the_valence_band_eV": {"HSE06": 5.26, "DD-r²SCAN": 6.39, "r²SCAN": 4.39}, "growth_of_its_distance_from_the_valence_band_meV_per_GPa": {"HSE06": 7, "DD-r²SCAN": 8, "r²SCAN": 7}, "growth_of_its_distance_from_the_conduction_band_meV_per_GPa": {"HSE06": 44, "DD-r²SCAN": 43, "r²SCAN": 43}}], "agreement_of_the_methods": "Each of the defect's volumes and slopes has 3 methods. Of the 12 that aren't close to zero, they agree on every sign, and their range is a median 6% of the largest size. They agree on the order of the charges' volumes.", "series_in_HSE06": {"hydrostatic_pressure": {"volume_change_%": [-1.5, 0.0, 1.5], "pressure_GPa": [3.99, 0.0, -3.74], "band_gap_eV": [8.369, 8.17, 7.973], "charge_+1": {"change_in_formation_energy_meV": [388, 0, -381], "the_same_at_the_conduction_band_meV": [587, 0, -578], "mean_distance_from_Y_to_its_4_nearest_O_Å": [2.095, 2.103, 2.111], "mean_distance_from_H_to_its_1_nearest_O_Å": [0.985, 0.984, 0.984]}, "charge_-1": {"change_in_formation_energy_meV": [445, 0, -434], "mean_distance_from_Y_to_its_1_nearest_H_Å": [1.822, 1.832, 1.841], "mean_distance_from_H_to_its_1_nearest_Al_Å": [1.592, 1.596, 1.599]}, "(+1/-1)_above_the_valence_band_eV": [5.287, 5.259, 5.233]}, "biaxial_strain_on_(0 0 1)": {"strain_%": [-2.0, -1.0, 0.0, 1.0, 2.0], "stress_GPa": [-13.01, -6.29, 0.0, 5.88, 11.37], "volume_change_per_unit_strain": 1.52, "band_gap_eV": [8.594, 8.408, 8.17, 7.843, 7.519], "rise_of_the_valence_top_beyond_its_mean_slope_meV": [222, 88, 0, -2, -6], "charge_+1": {"change_in_formation_energy_meV": [1011, 478, 0, -385, -767], "the_same_at_the_conduction_band_meV": [1435, 716, 0, -712, -1418], "mean_distance_from_Y_to_its_4_nearest_O_Å": [2.079, 2.09, 2.103, 2.115, 2.128], "mean_distance_from_H_to_its_1_nearest_O_Å": [0.982, 0.983, 0.984, 0.985, 0.986]}, "charge_-1": {"change_in_formation_energy_meV": [1106, 569, 0, -642, -1268], "mean_distance_from_Y_to_its_1_nearest_H_Å": [1.833, 1.832, 1.832, 1.832, 1.832], "mean_distance_from_H_to_its_1_nearest_Al_Å": [1.629, 1.611, 1.596, 1.583, 1.571]}, "(+1/-1)_above_the_valence_band_eV": [5.306, 5.304, 5.259, 5.13, 5.008]}, "uniaxial_stress_along_[1 0 0]_unless_another_is_named": {"strain_%": [-1.0, 0.0, 1.0], "stress_GPa": [-4.3, 0.0, 4.23], "volume_change_per_unit_strain": 0.53, "band_gap_eV": [8.242, 8.17, 8.053], "rise_of_the_valence_top_beyond_its_mean_slope_meV": [40, 0, 0], "charge_+1": {"direction": ["[1 0 0]", null, "[0 1 0]"], "change_in_formation_energy_meV": [146, 0, -162], "the_same_at_the_conduction_band_meV": [218, 0, -279], "mean_distance_from_Y_to_its_4_nearest_O_Å": [2.097, 2.103, 2.105], "mean_distance_from_H_to_its_1_nearest_O_Å": [0.985, 0.984, 0.986]}, "charge_-1": {"change_in_formation_energy_meV": [186, 0, -229], "mean_distance_from_Y_to_its_1_nearest_H_Å": [1.832, 1.832, 1.832], "mean_distance_from_H_to_its_1_nearest_Al_Å": [1.601, 1.596, 1.591]}, "(+1/-1)_above_the_valence_band_eV": [5.279, 5.259, 5.225]}}, "run_times": ["HSE06 relaxation and search for lower states of the perfect supercell, in the DFT code (190 atoms): 35 s on one H200.", "HSE06 relaxation and search for lower states, in the DFT code, 2 runs (191 atoms): 27 to 33 s each on one H100.", "HSE06 relaxations and searches for lower states under strain of the perfect supercell, in the DFT code (190 atoms): 43 s on one H100.", "HSE06 relaxations and searches for lower states under strain of the perfect supercell, in the DFT code, 3 runs (190 atoms): 38 to 74 s each on one H200.", "HSE06 relaxations and searches for lower states under strain, in the DFT code, 2 runs (191 atoms): 175 to 219 s each on one H100.", "DD-r²SCAN relaxation and search for lower states of the perfect supercell, in the DFT code (190 atoms): 36 s on one H200.", "DD-r²SCAN relaxation and search for lower states, in the DFT code, 2 runs (191 atoms): 41 to 45 s each on one H100.", "r²SCAN relaxation and search for lower states of the perfect supercell, in the DFT code (190 atoms): 118 s on 8 vCPUs (AMD EPYC).", "r²SCAN relaxation and search for lower states, in the DFT code, 2 runs (191 atoms): 170 to 187 s each on 8 vCPUs (AMD EPYC 9755)."]}